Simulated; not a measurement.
{"property": "ideal shear strength", "host": "NaCl", "host_structure": "rock-salt", "load": "shear on (0 0 1) along [1 1 0]", "series": ["Ideal strengths of rock-salt NaCl", "The ideal strength of rock-salt crystals in shear on (0 0 1) along [1 1 0]"], "definition": "The crystal's (0 0 1) planes, whose normal is z, are sheared evenly towards [1 1 0], which is x, with its atoms and the other five stresses relaxed. The ideal strength is the first peak of the true stress against the engineering strain, along a path that keeps the cell's periodicity and the symmetry that the load leaves. It is an upper bound for a crystal with no defects, and real ones usually fail far below it.", "method": "r²SCAN, PBEsol and RPBE each relaxed the crystal and followed its own path, in VASP 6.6.1 (a patched build), in a cell of 2 atoms with 512 k-points and Gaussian smearing of 0.07 eV. All values are from plane waves to 600 eV and the PAW datasets Na_pv and Cl_h. Stresses were corrected for the basis's Pulay stress. An optimiser of ours relaxed whatever the load's symmetry leaves free, until what was left should change the stress by about 1% or 0.02 GPa, though a point, even the peak, can be some 6% high where the crystal is about to give way. The highest point was then nudged, within that symmetry, and relaxed again more tightly. A fall of under 2% or 0.03 GPa isn't counted as a peak. The peak is the highest calculated point, so its strain can be off by half a step, and its stress can be about 2% low. HSE06 is a single point at r²SCAN's peak, on 125 k-points. Its stress is the slope of its energy along that path, with r²SCAN's change to the finer mesh added, so it only estimates its own peak. The runs had no spin. r²SCAN's path was tested near its highest stress, and further back if it was unstable there. The test took the phonons by finite displacements (Phonopy), at the 16 wavevectors of a supercell of 32 atoms with 12 k-points, and long waves in every direction from the elastic constants under that stress. It misses instabilities at other wavevectors, and any that has healed by that strain. Wavevectors are in the conventional cell's reciprocal vectors. Gaps are those on the k-mesh. There is no spin–orbit coupling, zero-point motion or temperature.", "known_errors": "On the cases calculated so far, the main method missed its check against published measurements, most of them taken from abstracts or at second hand: a crystal's lowest limit in shear differed from the stress at an indenter's first pop-in by 38% (1.9 GPa) at the median of 22 crystals, and was the higher in 12, and the order was right in 83% of the pairs whose measurements differ by over 30%. In a sample of cases, a finer k-mesh with less smearing moved most peaks by under 1%, but several metals' by up to 7%. Where a curve pauses, the mesh can also decide whether that pause counts as the first peak, and so change the value severalfold. Single points in a second code, our DFT code, on the same structures gave most peak stresses within 2%, and all over 1 GPa within 6%. Where PBEsol's peak was estimated in the same way as HSE06's, as a test, it missed that functional's own by 1% at the median, but by over 10% in a few cases.", "peak_stress_GPa": {"r2SCAN": 2.76, "PBEsol": 2.32, "RPBE": 2.18, "HSE06": 2.59}, "agreement": "The methods span 0.58 GPa, or 24% of their mean size.", "strain_at_the_peak_percent": {"r2SCAN": 31.5, "PBEsol": 31.5, "RPBE": 28.0}, "how_the_path_ends": {"r2SCAN, PBEsol and RPBE": "The stress passes through a smooth peak."}, "earlier_instability": "In r²SCAN no tested phonon or long wave is clearly unstable at a strain of 28.0%, where the stress is 99% of its highest.", "peak_stress_over_modulus_under_this_load_r2SCAN": 0.191, "unstrained_crystal": {"space_group": "Fm-3m (225)", "conventional_cell_to_which_the_indices_refer": {"r2SCAN": {"a_ang": 5.597}, "PBEsol": {"a_ang": 5.61}, "RPBE": {"a_ang": 5.849}}, "modulus_under_this_load_from_the_elastic_constants_r2SCAN_GPa": 14.5, "the_same_from_a_parabola_through_the_path's_first_three_points_r2SCAN_GPa": 15.0, "structure_r2SCAN": {"cell_ang": [[1.979, 1.979, 2.799], [1.979, -1.979, 2.799], [3.958, 0.0, 0.0]], "atoms_ang": ["Na 0.000 0.000 0.000", "Cl 3.958 0.000 2.799"]}}, "path_r2SCAN": {"columns": ["strain_percent", "stress_GPa", "energy_meV_per_atom", "volume_change_percent", "strain_along_z_percent", "the_Na–Cl_bond_that_stretches_most_ang", "gap_eV"], "rows": ["0.0 | 0.0 | 0.0 | 0.0 | 0.0 | 2.799 | 6.02", "1.4 | 0.2 | 0.2 | 0.0 | 0.0 | 2.799 | 5.99", "3.5 | 0.49 | 1.2 | 0.0 | 0.0 | 2.801 | 5.94", "7.0 | 0.94 | 4.6 | 0.0 | 0.1 | 2.807 | 5.85", "10.5 | 1.4 | 10.3 | -0.1 | 0.1 | 2.818 | 5.75", "14.0 | 1.8 | 18.2 | -0.1 | 0.3 | 2.833 | 5.64", "17.5 | 2.15 | 28.0 | -0.2 | 0.4 | 2.852 | 5.54", "21.0 | 2.43 | 39.6 | -0.3 | 0.6 | 2.876 | 5.44", "24.5 | 2.63 | 52.4 | -0.3 | 0.9 | 2.906 | 5.35", "28.0 | 2.73 | 66.1 | -0.3 | 1.2 | 2.939 | 5.27", "31.5 | 2.76 | 80.1 | -0.3 | 1.5 | 2.975 | 5.2", "35.0 | 2.68 | 94.0 | -0.2 | 1.9 | 3.016 | 5.14"]}, "tests_of_stability_r2SCAN": {"columns": ["strain_percent", "lowest_phonon", "stiffness_of_the_softest_long_wave_GPa"], "rows": ["28.0 | 1.28 THz at q = (0, 0, 1) | 2.5"]}, "path_PBEsol_strain_percent_and_stress_GPa": "0.0 0.0; 1.4 0.17; 3.5 0.42; 7.0 0.82; 10.5 1.2; 14.0 1.55; 17.5 1.84; 21.0 2.07; 24.5 2.23; 28.0 2.32; 31.5 2.32; 35.0 2.25", "path_RPBE_strain_percent_and_stress_GPa": "0.0 0.0; 1.4 0.17; 3.5 0.42; 7.0 0.83; 10.5 1.21; 14.0 1.55; 17.5 1.83; 21.0 2.04; 24.5 2.17; 28.0 2.18; 29.8 2.15; 31.5 2.08", "at_the_highest_stress_r2SCAN": {"space_group": "C2/m (12)", "stresses_xx_yy_zz_yz_xz_xy_GPa_tension_positive": [0.01, -0.02, -0.01, 0.0, 2.76, 0.0], "bonds_in_the_cell_with_their_lengths_unstrained_and_here_ang": ["2 Na–Cl: 2.80 to 2.98", "4 Na–Cl: 2.80 to 2.78"], "structure": {"cell_ang": [[2.738, 2.07, 2.842], [2.738, -2.07, 2.842], [3.714, 0.0, 0.0]], "atoms_ang": ["Na 0.000 0.000 0.000", "Cl 4.595 0.000 2.842"]}}, "gaps_there_on_HSE06's_mesh_eV": {"HSE06": 5.76, "r2SCAN": 5.2}, "run_times": ["r²SCAN relaxation of the crystal, in VASP (2 atoms): 82 s on 16 vCPUs (AMD EPYC).", "r²SCAN relaxations along the path, in VASP (2 atoms): 500 s on 16 vCPUs (Intel Xeon).", "HSE06 single point at the peak, in VASP (2 atoms): 56 s on 32 vCPUs (Intel Xeon).", "r²SCAN single point at the peak, in VASP (2 atoms): 18 s on 16 vCPUs (AMD EPYC).", "r²SCAN phonons and stiffness of the unstrained crystal, in VASP (32 atoms): 455 s on 32 vCPUs (Intel Xeon).", "r²SCAN phonons and stiffness of the strained crystal, in VASP (32 atoms): 965 s on 32 vCPUs (AMD EPYC).", "PBEsol relaxation of the crystal, in VASP (2 atoms): 8 s on 16 vCPUs (AMD EPYC).", "PBEsol relaxations along the path, in VASP (2 atoms): 105 s on 16 vCPUs (AMD EPYC).", "RPBE relaxation of the crystal, in VASP (2 atoms): 15 s on 16 vCPUs (AMD EPYC).", "RPBE relaxations along the path, in VASP (2 atoms): 134 s on 16 vCPUs (AMD EPYC)."]}